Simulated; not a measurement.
{"formula": "Sr5Mg2Sb5F", "space_group": "Cmcm", "property": "plasma frequency and Fermi velocity", "method": {"name": "r²SCAN+rVV10", "program": "The DFT code and BoltzTraP2 26.3.1", "known_error": "In our tests on 28 metals, its plasma frequencies missed the measured ones by 13% in the median and were mostly too high, most of all in the magnets Fe and FeSn, at 1.7 and 2.6 times the measured."}, "notes": ["BoltzTraP2 interpolated the bands from 372 irreducible k-points. The sums over the Fermi surface are at 300 K, without spin–orbit coupling. The plasma frequency is Drude's, unscreened. All electrons are taken to have one mean free path λ, which isn't calculated. Correlations that make electrons heavier are left out."], "caution": "Some of these results are doubtful; see the notes after them.", "values": {"plasma_frequency_eV": 0.46, "rms_fermi_velocity_1e5_m_per_s": 2.24, "resistivity_times_mean_free_path_1e-16_ohm_m2": 595, "lowest_plasma_frequency_eV": 0.14, "highest_plasma_frequency_eV": 0.61, "resistivity_times_mean_free_path_along_best_axis_1e-16_ohm_m2": 373, "resistivity_times_mean_free_path_along_worst_axis_1e-16_ohm_m2": null}, "structure": {"cell": {"a": 4.774, "b": 22.218, "c": 14.769}, "sites": [["Sr", "4a", 0, 0, 0], ["Sr", "4c", 0, 0.0968, 0.25], ["Sr", "4c", 0, 0.8997, 0.25], ["Sr", "8f", 0, 0.2724, 0.1218], ["Mg", "8f", 0, 0.3672, 0.5841], ["Sb", "4c", 0, 0.7049, 0.25], ["Sb", "8f", 0, 0.1499, 0.516], ["Sb", "8f", 0, 0.4935, 0.6545], ["F", "4c", 0, 0.3451, 0.25]], "relaxed_in": "r²SCAN+rVV10", "starting_structure": "a guess, made by putting other elements into another crystal's structure, and relaxing or resizing it with learned potentials"}, "ground_state": {"method": "r²SCAN+rVV10", "program": "dft", "energy_above_hull_meV_per_atom": 0, "magnetic_order": "none"}, "notes_on_the_results": {"notes": ["The plasma frequency is 0.61 eV along c, 0.49 along a and 0.14 along b, with a root mean square of 0.46. On their own k-mesh, these sums have 0.048 states per eV and atom at the Fermi level.", "The resistivity times λ is 373 × 10⁻¹⁶ Ω m² along c, 467 along a and 4500 along b, with a harmonic mean of 595. A product of over 999 isn't given as a value, since it is only rough, and the k-mesh's noise can make it far too low.", "A plasma frequency under 0.2 eV may be mostly the k-mesh's noise.", "In this method it has few carriers, whose number rests on a slight overlap of the bands, so these figures are only rough.", "The remaining notes are on the crystal's structure and ground state.", "The ground state's bands, in r²SCAN+rVV10, touch or overlap only slightly, and that functional can close a real gap."]}, "run_times": {"this_property": ["r²SCAN+rVV10 single point with band energies, 7 runs (26 atoms, 81 k-points): from 28 s (bands at 28 k-points) to 1.7 min (bands at 372 k-points) on 16 vCPUs (AMD EPYC), summing to 8.7 min.", "BoltzTraP2, band interpolation and Boltzmann transport, 4 runs (26 atoms, 5 bands): from 2 s (28 irreducible k-points) to 3 s (372 irreducible k-points) on 4 vCPUs (AMD EPYC), summing to 9 s.", "Together these used 2.3 vCPU-hours."]}}